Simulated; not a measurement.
{"series": "Ordered monolayers: R = benzyl; bare Ir(111); 4.49 molecules per nm²", "what_changes": "the head", "about": "These values are gathered from the members' own records, and the series may have further members that aren't given here. A pair of members is compared in the methods that have both. The methods disagree on it if two put it in opposite orders, each by more than any stated margin, and it's otherwise too close to tell if one is within that margin. Signs are counted likewise. A percentage is null where the mean size is within the margin. Agreement between methods doesn't show that they're right.", "quantities": [{"quantity": "the energy of the equation, per molecule, in eV"}, {"quantity": "the change of work function, in eV", "methods_and_checks": ["Plane-wave PAW DFT in VASP 6.6.1, at 0 K with no vibrations. rev-vdW-DF2 relaxed the structures, and r²SCAN+rVV10, optB88-vdW and BEEF-vdW are single points on those. These calculations missed our marks against measured monolayers, as their changes of work function are off by 69 to 87%, mostly too negative, and their energies are unchecked. A second, harder search of 55 random layers found a packing over 0.1 eV lower for 3 of them, by up to 0.3 eV (16%). It moved their changes of work function, which depend strongly on the packing, by about 0.14 eV (12%) on average, and by up to 1.6 eV."], "members": [{"member": "R–COOH → RCOO* + ½ H₂", "note": "This layer is overcrowded: in rev-vdW-DF2 that of 3.93 per nm², at -1.35 eV a molecule, is lower even per area.", "r²SCAN+rVV10": -1.93, "optB88-vdW": -1.89, "BEEF-vdW": -1.76}, {"member": "R–PO(OH)₂ → RPO₃H* + ½ H₂", "r²SCAN+rVV10": -2.16, "optB88-vdW": -2.14, "BEEF-vdW": -2.02}, {"member": "R–SH → RS* + ½ H₂", "r²SCAN+rVV10": -1.99, "optB88-vdW": -1.97, "BEEF-vdW": -1.86}], "agreement": {"margin": 0.3, "all methods": {"on_each_member's_sign": {"agree": 3, "disagree": 0}, "on_each_pair's_order": {"agree": 0, "disagree": 0, "too_close_to_tell": 3}}}}]}